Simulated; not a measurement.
{"subject": "Segregation of S to the Σ5 (210)[001] symmetric tilt boundary of W (bcc)", "series": ["Guests at the Σ5 (210)[001] symmetric tilt boundary of W (bcc), in which the guest changes", "S at the grain boundaries of W (bcc), in which the boundary changes", "S at the Σ5 (210)[001] symmetric tilt boundary of bcc metals, in which the host changes"], "method": "Plane-wave PAW r²SCAN, at a cutoff of 330 eV, with no spin–orbit coupling, zero-point energy or entropy. The periodic cell has 146 sites and one guest for every 0.90 nm² of the boundary, 7.1 Å from its images. Its size is fixed, and its second boundary, whose atoms are held, is 13.2 Å away. The learned potential PET-MAD proposed forms at the boundary from 106 starts. r²SCAN relaxed 8 of those forms, mostly the likeliest to be lowest. The perfect crystal, in a cell of 128 sites, was searched likewise. The starts had the guest both on sites and in holes, and an atom that it replaces goes to the perfect crystal. A guest beside a vacancy wasn't tried, and a large one may lie lower there. Relaxations ran to 0.015 eV/Å, looser than the program's default, on 4 k-points with a Gaussian smearing of 0.25 eV. Each energy is a single point on 24 k-points, at a smearing of 0.15 eV, with a search for lower electronic states, extrapolated to no smearing. In those the program solves a few k-points and interpolates to the rest, which isn't its default, and the search's trials take a coarser mesh. The other cells' meshes are about as dense. The other methods are such single points on r²SCAN's lowest structures, scaled to their own volume of W: PBEsol (330 eV, lengths × 0.9952) and RPBE (330 eV, lengths × 1.0091). Neighbours are an element's atoms up to 1.25 times as far as its nearest. A segregation energy is a form's energy less that of the guest's lowest form in the perfect crystal, so a negative one means that the boundary binds it. Whether the guest would dissolve or precipitate isn't tested.", "known_errors": "In our tests on 14 cases in metals, twice the area moved the lowest segregation energy by 0.04 eV on average (6% of the mean size, and at most 0.20 eV), and the change in the work of separation by 0.05 eV on average (5% of the mean size, and at most 0.39 eV). Harder searches on other potentials found a form over 0.05 eV lower, in the bulk or at the boundary, in none of 40 random cases, and on the faces in 1 of 40.", "lab_check": "This sort missed its lab check, of segregation energies in metals. Differences between guests' enthalpies in one metal were off by 0.43 eV, or 139% of their measured size. The median of three of our higher-energy boundaries stood for a polycrystal. Ours is the lowest site's energy at 0 K, while a measurement is made hot, and averages over many sites.", "clean_boundary": {"method": "r²SCAN", "crystal": "bcc", "sigma": 5, "disorientation_deg": 36.87, "energy_J_m2": 2.856, "excess_volume_A": 0.3, "work_of_separation_J_m2": 5.21, "roomiest_hole_radius_A": 2.09, "roomiest_hole_radius_in_the_bulk_A": 1.77, "repeat_in_coincidence_cells": 4, "found_by": "A search of 7,752 trials on interatomic potentials, ranked by the learned PET-MAD, varied the grains' slide, the boundary's number of atoms and its repeat, at the crystal's composition. r²SCAN relaxed the lowest candidates, and this is the lowest of those that ended soundly, or the simplest that ties with it. Another form lies within 3% of its energy."}, "in_the_perfect_crystal": [{"form": "in place of W", "r²SCAN": {"site_without_the_guest": {"neighbours": "14 W at a mean 2.92 Å", "Voronoi_volume_A3": 15.9}, "guest_off_that_site_A": 0.49, "guest_to_neighbours_A": {"W": [2.48, 2.48, 2.48, 2.49, 2.74, 3.05, 3.06, 3.06, 3.06]}, "guest_Voronoi_volume_A3": 15.7, "largest_move_of_the_host_A": 0.06, "guest_Bader_charge_e": -0.99}}], "at_the_boundary": [{"form": "in place of W, on the plane", "such_places_per_nm2": 1.11, "r²SCAN": {"site_without_the_guest": {"neighbours": "8 W at a mean 2.71 Å", "Voronoi_volume_A3": 16.7}, "guest_off_that_site_A": 0.79, "guest_to_neighbours_A": {"W": [2.37, 2.38, 2.42, 2.42, 2.56, 2.57]}, "guest_Voronoi_volume_A3": 15.1, "largest_move_of_the_host_A": 0.35, "guest_Bader_charge_e": -1.2, "segregation_energy_eV": -3.61}}, {"form": "in place of W, on the plane", "such_places_per_nm2": 2.23, "r²SCAN": {"site_without_the_guest": {"neighbours": "9 W at a mean 2.77 Å", "Voronoi_volume_A3": 16.8}, "guest_off_that_site_A": 0.94, "guest_to_neighbours_A": {"W": [2.37, 2.38, 2.42, 2.43, 2.56, 2.58]}, "guest_Voronoi_volume_A3": 15.2, "largest_move_of_the_host_A": 0.62, "guest_Bader_charge_e": -1.2, "segregation_energy_eV": -3.52}}, {"form": "in place of W, 0.8 Å from the plane", "such_places_per_nm2": 2.23, "r²SCAN": {"site_without_the_guest": {"neighbours": "9 W at a mean 2.74 Å", "Voronoi_volume_A3": 16.1}, "guest_off_that_site_A": 0.8, "guest_to_neighbours_A": {"W": [2.44, 2.47, 2.47, 2.47, 2.51, 2.52, 2.55, 2.7]}, "guest_Voronoi_volume_A3": 13.5, "largest_move_of_the_host_A": 0.51, "guest_Bader_charge_e": -1.31, "segregation_energy_eV": -3.24}}, {"form": "interstitial, 0.4 Å from the plane", "such_places_per_nm2": 2.23, "r²SCAN": {"nearest_site_of_the_clean_cell_A": 1.8, "guest_to_neighbours_A": {"W": [2.31, 2.31, 2.32, 2.33, 2.41]}, "guest_Voronoi_volume_A3": 14.3, "largest_move_of_the_host_A": 0.53, "guest_Bader_charge_e": -1.21, "segregation_energy_eV": -2.71}}, {"form": "interstitial, 0.5 Å from the plane", "such_places_per_nm2": 2.23, "r²SCAN": {"nearest_site_of_the_clean_cell_A": 1.9, "guest_to_neighbours_A": {"W": [2.3, 2.3, 2.37, 2.39, 2.44, 2.79]}, "guest_Voronoi_volume_A3": 14.4, "largest_move_of_the_host_A": 0.65, "guest_Bader_charge_e": -1.21, "segregation_energy_eV": -2.69}}, {"form": "interstitial, 0.6 Å from the plane", "such_places_per_nm2": 2.23, "r²SCAN": {"nearest_site_of_the_clean_cell_A": 1.88, "guest_to_neighbours_A": {"W": [2.27, 2.29, 2.34, 2.48, 2.57, 2.58, 2.59]}, "guest_Voronoi_volume_A3": 13.6, "largest_move_of_the_host_A": 0.42, "guest_Bader_charge_e": -1.28, "segregation_energy_eV": -2.41}}, {"form": "in place of W, 1.1 Å from the plane (the roomiest site)", "such_places_per_nm2": 2.23, "r²SCAN": {"site_without_the_guest": {"neighbours": "15 W at a mean 3.09 Å", "Voronoi_volume_A3": 18.7}, "guest_off_that_site_A": 1.11, "guest_to_neighbours_A": {"W": [2.42, 2.43, 2.47, 2.48, 2.56, 2.93, 2.93]}, "guest_Voronoi_volume_A3": 17.2, "largest_move_of_the_host_A": 1.21, "guest_Bader_charge_e": -1.11, "segregation_energy_eV": -1.6}}, {"form": "in place of W, 2.4 Å from the plane (the tightest site)", "such_places_per_nm2": 2.23, "r²SCAN": {"site_without_the_guest": {"neighbours": "13 W at a mean 2.87 Å", "Voronoi_volume_A3": 15.5}, "guest_off_that_site_A": 0.67, "guest_to_neighbours_A": {"W": [2.46, 2.48, 2.54, 2.55, 2.55, 2.61, 2.65]}, "guest_Voronoi_volume_A3": 15.1, "largest_move_of_the_host_A": 0.26, "guest_Bader_charge_e": -1.11, "segregation_energy_eV": -1.5}}], "lowest_form": {"segregation_energy_eV": {"r²SCAN": -3.61, "PBEsol": -3.15, "RPBE": -3.12}, "agreement": "The methods agree on the sign. In r²SCAN, PBEsol and RPBE the boundary binds the guest. They span 0.49 eV, or 14% of the largest."}, "cohesion": {"method": "The cell is parted at the weakest cut that was found for the clean boundary (others may be as weak) by 13 Å of vacuum, with a dipole correction, and relaxed. The change in the work of separation is the guest's energy on the faces less that in its lowest form at the boundary (Rice and Wang's measure), so a positive one strengthens it and a negative one embrittles it. This is ideal brittle parting, with no plasticity, and it matters only as far as the guest gathers there. r²SCAN relaxed 4 of the potential's forms on the faces.", "lab_check": "This sort passed its lab check, of the sign of a guest's effect on cohesion in metals. Most of those measurements are loose, and the size of the change is unchecked.", "with_the_guest_in_its_lowest_form_on_or_just_under_either_face": {"form": "0.2 Å beneath the outermost plane of a face, with one W site left empty 3.2 Å away", "r²SCAN": {"site_without_the_guest": {"neighbours": "7 W at a mean 2.81 Å"}, "guest_off_that_site_A": 3.23, "guest_to_neighbours_A": {"W": [2.52, 2.52, 2.54, 2.54, 2.66]}, "largest_move_of_the_host_A": 0.1, "guest_Bader_charge_e": -1.08, "change_in_work_function_eV": -0.04, "segregation_energy_eV": -6.27}, "change_in_work_of_separation_eV_per_guest": {"r²SCAN": -2.65, "PBEsol": -2.46, "RPBE": -2.49}, "at_this_coverage": {"r²SCAN": {"J_m2": -0.47, "percent_of_the_clean_work": -9.1}}, "agreement": "The methods agree on the sign. In r²SCAN, PBEsol and RPBE it lowers the work of separation of the boundary. They span 0.19 eV, or 7% of the largest."}, "with_the_guest_left_where_that_cut_finds_it": {"form": "0.4 Å beyond the outermost plane of a face, with one W site left empty on the other face", "r²SCAN": {"site_without_the_guest": {"neighbours": "7 W at a mean 2.82 Å"}, "guest_to_neighbours_A": {"W": [2.46, 2.49, 2.5, 2.56]}, "largest_move_of_the_host_A": 0.17, "guest_Bader_charge_e": -0.99, "change_in_work_function_eV": 0.03, "segregation_energy_eV": -6.07}, "change_in_work_of_separation_eV_per_guest": {"r²SCAN": -2.46, "PBEsol": -2.24, "RPBE": -2.37}, "at_this_coverage": {"r²SCAN": {"J_m2": -0.44, "percent_of_the_clean_work": -8.4}}, "agreement": "The methods agree on the sign. In r²SCAN, PBEsol and RPBE it lowers the work of this parting, which isn't the easiest. They span 0.22 eV, or 9% of the largest."}}, "structure": {"about": "The lowest form at the boundary, relaxed in r²SCAN, in Å, from the guest outwards. The boundary is normal to z.", "cell": [[12.676, 0.0, 0.0], [0.0, 7.086, 0.0], [0.0, 0.0, 26.468]], "atoms": "S 0.00 0.00 0.00; W -0.94 1.55 1.53; W 0.95 1.56 -1.52; W 2.19 -1.00 0.24; W -2.20 -0.98 -0.25; W -0.63 -0.56 -2.42; W 0.64 -0.57 2.42; W -2.29 1.61 -1.58; W 2.31 1.60 1.57; W -2.60 -0.59 2.34; W 2.62 -0.58 -2.34; W -0.74 -3.36 -1.07; W 0.76 -3.38 1.07; W 0.91 -2.69 -3.10; W -0.89 -2.70 3.11; W -2.43 -3.28 1.04; W 2.46 -3.29 -1.04; W -0.68 2.26 -3.76; W 0.70 2.26 3.76; W -3.81 -0.53 -2.42; W -4.04 1.50 1.44; W -0.89 0.14 4.46; W 3.82 -0.54 2.42; W 0.91 0.15 -4.46; W 4.06 1.51 -1.46; W -2.27 -2.66 -3.12; W 2.28 -2.67 3.12; W -2.49 2.24 3.74; W -2.26 0.16 -4.49; W 2.50 2.25 -3.74; W 2.28 0.15 4.48; W 4.97 -0.92 0.07; W -5.00 -0.91 -0.09; W -3.89 -3.35 -1.06; W 3.91 -3.36 1.07; W -0.68 -1.97 -5.22; W 0.70 -1.98 5.22; W -4.08 -2.71 3.11; W 4.10 -2.70 -3.11; W -3.84 2.27 -3.76; W 3.86 2.26 3.76; W -5.47 1.54 -1.50; W 5.50 1.53 1.49; W -4.06 0.14 4.47; W 4.08 0.15 -4.47; W -2.47 -1.99 5.19; W 2.49 -1.98 -5.19; W -5.72 -0.56 2.38; W 5.73 -0.55 -2.39; W -5.62 -3.32 1.06; W 5.64 -3.32 -1.06; W -0.87 2.97 5.88; W 0.89 2.97 -5.88; W -0.70 0.86 -6.61; W 0.72 0.85 6.61; W -3.85 -1.97 -5.23; W -5.42 -2.68 -3.11; W 3.87 -1.98 5.23; W 5.43 -2.69 3.11; W -2.28 2.98 -5.90; W 2.30 2.97 5.90; W -5.43 0.16 -4.49; W 5.45 0.15 4.49; W -2.45 0.84 6.59; W 2.47 0.85 -6.59; W -5.65 2.24 3.75; W 5.67 2.25 -3.75; W -0.86 -1.26 7.32; W 0.88 -1.26 -7.32; W -3.86 0.86 -6.64; W -4.05 2.96 5.88; W 3.88 0.86 6.64; W 4.07 2.97 -5.88; W -2.29 -1.26 -7.34; W 2.31 -1.26 7.34; W -5.64 -1.98 5.21; W 5.66 -1.98 -5.21; W -4.03 -1.27 7.32; W 4.05 -1.26 -7.32; W -5.44 2.98 -5.90; W 5.46 2.97 5.89; W -5.63 0.85 6.60; W -0.71 -3.39 -8.01; W 5.65 0.85 -6.60; W 0.73 -3.40 8.01; W -0.84 1.55 8.72; W 0.86 1.55 -8.72; W -2.44 -3.40 7.97; W 2.46 -3.39 -7.97; W -2.30 1.56 -8.77; W 2.33 1.56 8.77; W -5.45 -1.26 -7.35; W 5.47 -1.27 7.34; W -0.72 -0.54 -9.48; W 0.75 -0.54 9.48; W -3.88 -3.39 -8.04; W 3.90 -3.39 8.04; W -4.02 1.54 8.70; W 4.04 1.55 -8.70; W -2.42 -0.56 9.45; W 2.44 -0.55 -9.45; W -3.89 -0.53 -9.52; W 3.91 -0.53 9.52; W -5.61 -3.40 7.99; W 5.63 -3.39 -7.99; W -5.46 1.56 -8.75; W 5.48 1.55 8.74; W -0.84 -2.69 10.11; W 0.87 -2.69 -10.11; W -2.31 -2.68 -10.13; W 2.33 -2.68 10.13; W -5.60 -0.55 9.47; W 5.62 -0.55 -9.47; W 0.71 2.27 10.83; W -0.69 2.27 -10.84; W -3.98 -2.70 10.09; W 4.01 -2.70 -10.09; W -2.41 2.23 10.71; W 2.43 2.24 -10.71; W -0.78 0.16 11.72; W 0.80 0.16 -11.72; W -5.50 -2.69 -10.12; W -3.91 2.30 -10.94; W 5.52 -2.69 10.12; W 3.93 2.30 10.94; W -2.36 0.24 -11.81; W 2.39 0.24 11.80; W -5.56 2.25 10.75; W 5.59 2.25 -10.75; W -3.99 0.13 11.67; W 4.01 0.13 -11.67; W -0.74 -2.05 -12.18; W 0.76 -2.05 12.18; W -2.39 -2.02 12.17; W 2.41 -2.02 -12.17; W -5.48 0.19 -11.77; W -3.95 -2.10 -12.20; W 5.50 0.19 11.77; W 3.97 -2.10 12.20; W -1.25 2.60 13.09; W 1.27 2.60 -13.09; W -5.52 -2.06 12.18; W 5.55 -2.06 -12.18; W -3.83 2.61 12.92; W 3.85 2.61 -12.92; W -6.33 2.49 13.23"}, "run_times": ["relaxations with the learned potential PET-MAD, which propose the guest's sites, 3 runs (128 to 146 atoms): 87 to 618 s each on 16 vCPUs (AMD EPYC).", "r²SCAN relaxation, 25 runs (128 to 147 atoms): 111 to 1,662 s each on 8 vCPUs (AMD EPYC, AMD EPYC 9755, Intel Xeon).", "r²SCAN single point, with a search for lower electronic states, in the DFT code (128 atoms): 31 s on one H200.", "r²SCAN single point, with a search for lower electronic states, in the DFT code, 10 runs (128 to 147 atoms): 459 to 2,197 s each on 16 vCPUs (AMD EPYC, Intel Xeon).", "PBEsol stresses of the perfect crystal, for its lattice, in the DFT code (1 atoms): 4 s on 16 vCPUs (AMD EPYC).", "PBEsol single point, with a search for lower electronic states, in the DFT code, 2 runs (128 to 146 atoms): 234 to 337 s each on 16 vCPUs (AMD EPYC, Intel Xeon).", "PBEsol single point, with a search for lower electronic states, in the DFT code (128 atoms): 14 s on one H200.", "RPBE stresses of the perfect crystal, for its lattice, in the DFT code (1 atoms): 5 s on 16 vCPUs (AMD EPYC).", "RPBE single point, with a search for lower electronic states, in the DFT code, 2 runs (128 to 146 atoms): 141 to 431 s each on 16 vCPUs (AMD EPYC, Intel Xeon).", "RPBE single point, with a search for lower electronic states, in the DFT code (128 atoms): 12 s on one H200.", "PBEsol single point, with a search for lower electronic states, in the DFT code, 4 runs (146 atoms): 22 to 33 s each on one H100.", "RPBE single point, with a search for lower electronic states, in the DFT code, 4 runs (146 atoms): 19 to 38 s each on one H100.", "r²SCAN single point, with a search for lower electronic states, in the DFT code, 3 runs (146 atoms): 57 to 85 s each on one H100."]}